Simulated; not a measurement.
{"title": "Electromigration barriers: the Al antisite with a vacancy in Mo3Al", "crystal": {"formula": "Mo3Al", "structure": "A15", "space group": "Pm-3n (223)", "r²SCAN conventional cell's edges in Å, and its angles": [4.946, 4.946, 4.946, 90.0, 90.0, 90.0]}, "method": "Plane-wave PAW DFT in our DFT code, in a periodic cell of 128 sites, at the perfect crystal's lattice at 0 K, with no spin–orbit coupling or zero-point energy. The learned potential PET-MAD proposed the starting structures, and gives none of the values. Structures and vibrations are r²SCAN's, without spin, with 0.25 eV of Gaussian smearing and k-points about 0.22 Å⁻¹ apart. Energies are single points on an interpolated mesh that is three times as fine, extrapolated from 0.15 eV of smearing to none, each with a search for lower electronic and magnetic states at 0.32 Å⁻¹. PBEsol and RPBE take those structures, scaled to their own volumes of the crystal. The smooth cutoff's middle is 450 eV in r²SCAN and 360 eV in the others. Each energy is corrected to zero pressure, by r²SCAN's stress and bulk modulus. The vibrations of the saddle of hop 5 were run separately, in 25 minutes on an H100, and aren't among its listed runs.", "lab_check": "This method missed its lab check. The main method differed from the measured values of 12 energies of vacancies' formation and migration by 12% on average; 5 elements' activation energies of self-diffusion by 3% on average; 5 elements' diffusion coefficients at high temperatures by a factor of 6.9 on average (all too low); 7 tracers' activation energies in compounds by 27% on average (5 too high); and 4 tracers' diffusion coefficients in compounds by a factor of 110 on average (all too low). Those are in Al, Co, Cu, Mo, MoSi2, Ni2Si, Ni3Al, NiAl, TiAl and W, and we found no firm value for Ru, Rh or Ir. Only the compounds' tracers were outside our limits. Compounds were taken as exactly stoichiometric, though a slight excess of one element can move their energies by more than these misses.", "our_tests": "In r²SCAN, in five or six crystals of high symmetry, cells of over twice the size moved 24 single defects' formation energies by 2% on average (0.13 eV at most), and 10 vacancies' barriers by 2% (0.08 eV). One of those cells' 9 searches for an interstitial missed its lowest form, by 0.2 eV. Denser k-points moved such energies by under 1% on average, and prefactors by up to threefold. A second search, on another potential, repeated 20 of 20 defects' barriers, and VASP's single points differed on 13 by under 1% on average (0.04 eV at most). A search can still miss a lower form or route. ", "about": "As this defect travels it carries 1 Al atom with it and 2 Mo atoms the other way. A migration barrier is the highest saddle of the lowest route found on which the defect advances without end, over the lowest form that has the same atoms, which needn't lie on that route. How much it carries depends on its number too, so the activation energy adds its formation energy, with atoms taken from or given to the bulk. That is an effective energy at 300 °C, with the chemical potentials that the bulk's single defects set at the exact composition. Rates are from classical harmonic transition-state theory, with the forms in equilibrium with each other, and are poor for barriers under about 0.15 eV. All methods use r²SCAN's vibrations of all the free atoms, in which any mode under 1.0 THz counts as that, but for a saddle's unstable one. Diffusion is that of a walk on the listed hops. A hop with no prefactor of its own takes that of r²SCAN's limiting one, and a form with no vibrations of its own takes the entropy of r²SCAN's lowest. The walk's count of parallel paths can be threefold off. The temperatures stand for a working chip, an accelerated test and the hottest step in making its wiring, at zero pressure. The current's force isn't calculated here. Lengths are in Å, volumes in Å³, charges in e and moments in μB. Bader charges are rough, and are left out where the program found their basins unstable.", "search": {"about": "The potential tried hops of near atoms of either element into an empty site, and of two in a chain where one alone fell back. The defect had to stay within about 5 Å across, with at most three further misplaced atoms or empty sites. It sought no saddle over 7 eV. r²SCAN screened the likely hops by single points, and refined the lowest routes by climbing-image elastic bands.", "on the potential": {"forms": 150, "elastic bands": 433}, "in r²SCAN": {"single points": 36, "relaxations": 5, "elastic bands": 7}}, "effective formation energy of its lowest form, eV": {"r²SCAN": 3.95, "PBEsol": 3.87, "RPBE": 3.55, "spread": "0.40 eV, or 11% of their mean size"}, "binding energy of form 1 against its parts far apart (Mo vacancy and Al on Mo's site), in eV, positive if bound": {"r²SCAN": 0.68, "PBEsol": 0.74, "RPBE": 0.65}, "supercell": [[9.8923, 9.8923, 0.0], [9.8923, 0.0, 9.8923], [9.8923, -9.8923, 0.0]], "perfect crystal, in r²SCAN": {"Al": {"mean Bader charge": 1.18, "mean Bader volume": 8.3}, "Mo": {"mean Bader charge": -0.39, "mean Bader volume": 17.4}}, "forms, with energies over each method's lowest": [{"form": 1, "energy, eV": {"r²SCAN": 0.0, "PBEsol": 0.0, "RPBE": 0.0}, "in r²SCAN": {"parts": [{"part": "Mo vacancy", "neighbours": {"Al": "1 at 2.27, 2 at 2.70, 2 at 2.73", "Mo": "1 at 2.40, 8 at 3.06"}, "neighbours in the perfect cell": {"Mo": "2 at 2.47, 8 at 3.03", "Al": "4 at 2.76"}, "neighbours' mean Bader charges": {"Al": 0.92, "Mo": -0.52}}, {"part": "Al on Mo's site", "neighbours": {"Mo": "1 at 2.69, 4 at 2.98, 4 at 3.10", "Al": "2 at 2.69, 2 at 2.85"}, "Bader charge": 0.82, "Bader volume": 12.7}], "the parts' distances from each other, from an antisite's lattice site": [2.47], "structure": {"elements, in order": "Al33Mo94", "positions": [[0.0008, -0.0002, 0.0211], [12.4212, -7.4265, 2.4731], [4.9483, -4.9481, -0.0014], [7.4266, -2.4687, 2.473], [4.9069, -0.0001, 0.0568], [7.4267, 2.4684, 2.4731], [4.9067, -0.0001, 4.8894], [17.3075, -7.4173, 7.4163], [4.9484, 4.9479, -0.0012], [17.3135, -2.4679, 2.4731], [9.8969, -4.9566, 0.0027], [12.361, -2.4716, 2.473], [9.897, -4.9565, 4.9436], [12.3625, -2.4761, 7.4129], [9.8749, 0.0, 0.0044], [12.3609, 2.4716, 2.4731], [9.8748, 0.0, 4.9417], [12.3626, 2.4762, 7.4131], [9.8969, 4.9565, 0.0026], [12.4214, 7.4264, 2.4731], [9.897, 4.9565, 4.9438], [22.2548, -2.4762, 7.4254], [14.8406, -4.9444, 4.9472], [17.3074, -2.4751, 7.4221], [14.8437, 0.0, -0.0041], [17.3134, 2.4676, 2.4731], [14.8436, -0.0001, 4.95], [17.3075, 2.475, 7.4222], [14.8407, 4.9442, 4.9474], [17.3076, 7.4172, 7.4163], [19.7852, 0.0, 4.9249], [22.2547, 2.4763, 7.4254], [21.2292, -0.0001, 2.4733], [9.8974, -7.4407, 1.2368], [19.7898, 2.4518, 3.7094], [12.372, -6.1793, 0.0105], [2.46, 1.2308, -0.0399], [16.0747, 4.9392, 2.473], [8.6647, -4.9585, 2.4731], [4.9786, -2.5017, 1.241], [14.8711, 7.3907, 3.7051], [7.3991, -1.2364, -0.0059], [7.4249, -3.7142, 0.0029], [6.1084, -0.0001, 2.4734], [8.5965, -0.0001, 2.4732], [4.9786, 2.5011, 1.241], [14.871, -7.3913, 3.7051], [7.425, 3.7142, 0.0031], [7.3991, 1.2362, -0.0057], [25.9553, 0.0, 7.4014], [8.6555, 0.0, 7.4222], [14.8372, -7.4315, 6.1773], [24.7272, 2.4734, 8.6523], [17.3173, -6.1781, 4.9433], [7.3989, 1.2362, 4.9518], [16.0747, -4.9394, 2.4731], [8.6649, 4.9583, 2.4732], [14.8386, -2.4659, 1.2352], [14.8386, -2.4659, 3.7106], [17.3213, -1.2363, -0.0082], [7.4208, 6.1842, 0.002], [11.1366, -4.959, 2.4731], [13.6051, -4.9353, 2.473], [9.8875, -2.4719, 1.2359], [9.8874, -2.4718, 3.7101], [12.3609, -1.2336, 0.0002], [12.3642, -3.7142, -0.002], [21.0211, 4.9462, 7.4192], [13.6007, -4.9461, 7.4191], [9.8917, -2.4757, 6.1806], [19.779, 7.4298, 8.65], [12.3608, -1.2337, 4.9456], [12.3642, -3.7141, 4.948], [11.1196, 0.0, 2.4731], [13.5877, 0.0, 2.4729], [9.8875, 2.4718, 1.2362], [9.8875, 2.4718, 3.7104], [12.3642, 3.7144, -0.0019], [12.3609, 1.2338, 0.0003], [11.1218, 0.0, 7.4183], [13.6032, 0.0, 7.4223], [9.8918, 2.4758, 6.181], [19.779, -7.4298, 8.6502], [12.3642, 3.7143, 4.9482], [12.3609, 1.2338, 4.9458], [11.1367, 4.959, 2.4733], [13.6051, 4.9354, 2.4731], [9.8975, 7.4402, 1.2369], [19.79, -2.4521, 3.7097], [2.4598, -1.2308, -0.04], [12.3719, 6.1794, 0.0104], [21.0211, -4.9461, 7.4194], [13.6007, 4.9461, 7.4193], [19.7791, -2.4624, 6.1886], [19.7839, -2.4758, 8.6578], [22.2444, -1.2309, 4.9863], [12.372, 6.1795, 4.9358], [16.0739, -4.9462, 7.4191], [18.5482, -4.9462, 7.4193], [14.835, -2.4733, 6.1857], [14.8372, -2.4607, 8.6607], [17.3212, -1.2363, 4.9542], [17.313, -3.7081, 4.9442], [16.0832, -0.0001, 2.4729], [18.5418, -0.0002, 2.4729], [14.8385, 2.4657, 1.235], [14.8385, 2.4656, 3.7108], [7.4208, -6.1843, 0.0018], [17.3213, 1.2362, -0.0082], [16.063, 0.0, 7.4369], [18.5477, 0.0, 7.4163], [14.835, 2.4733, 6.1858], [14.8373, 2.4607, 8.6611], [17.3131, 3.7081, 4.9443], [17.3211, 1.2362, 4.9543], [16.0739, 4.9461, 7.4192], [18.5482, 4.9461, 7.4193], [14.8373, 7.4315, 6.1777], [24.7273, -2.4733, 8.6525], [7.399, -1.2364, 4.9518], [17.3174, 6.178, 4.9432], [21.014, 0.0001, 7.4201], [23.4955, 0.0001, 7.4161], [19.779, 2.4626, 6.1886], [19.7839, 2.4759, 8.6579], [12.3719, -6.1793, 4.9357], [22.2445, 1.2311, 4.9862]]}}}, {"form": 2, "energy, eV": {"r²SCAN": 0.44, "PBEsol": 0.5, "RPBE": 0.42}, "in r²SCAN": {"parts": ["Mo vacancy", "Al on Mo's site"], "the parts' distances from each other, from an antisite's lattice site": [3.03]}}, {"form": 3, "energy, eV": {"r²SCAN": 1.45, "PBEsol": 1.55, "RPBE": 1.44}, "in r²SCAN": {"parts": ["Al vacancy", "Al on Mo's site", "Al on Mo's site"], "the parts' distances from each other, from an antisite's lattice site": [2.76, 2.76, 3.03]}}, {"form": 4, "energy, eV": {"r²SCAN": 1.94, "PBEsol": 2.01, "RPBE": 1.81}, "in r²SCAN": {"parts": ["Mo vacancy", "Al on Mo's site", "Al on Mo's site", "Mo on Al's site"], "the parts' distances from each other, from an antisite's lattice site": [3.03, 3.03, 2.76, 3.03, 2.76, 2.76]}}, {"form": 5, "energy, eV": {"r²SCAN": 2.6, "PBEsol": 2.71, "RPBE": 2.48}, "in r²SCAN": {"parts": ["Al vacancy", "Al on Mo's site", "Al on Mo's site", "Al on Mo's site", "Mo on Al's site"], "the parts' distances from each other, from an antisite's lattice site": [2.76, 2.76, 2.76, 4.28, 3.03, 3.03, 2.76, 3.03, 2.76, 2.76]}}], "hops, with energies likewise": [{"hop": 1, "from form": 2, "to form": 2, "moves": ["Mo goes 2.28 Å along about ⟨001⟩, from Mo's site to Mo's site"], "saddle, eV": {"r²SCAN": 1.77, "PBEsol": 1.84, "RPBE": 1.67}}, {"hop": 2, "from form": 3, "to form": 2, "moves": ["Al goes 2.73 Å along about ⟨021⟩, from Mo's site to Al's site"], "saddle, eV": {"r²SCAN": 2.06, "PBEsol": 2.02, "RPBE": 1.89}}, {"hop": 3, "from form": 2, "to form": 2, "moves": ["Al goes 3.21 Å along about ⟨1-21⟩, from Mo's site to Mo's site"], "saddle, eV": {"r²SCAN": 2.2, "PBEsol": 2.16, "RPBE": 1.98}}, {"hop": 4, "from form": 3, "to form": 2, "moves": ["Al goes 2.79 Å along about ⟨102⟩, from Mo's site to Al's site"], "saddle, eV": {"r²SCAN": 2.19, "PBEsol": 2.14, "RPBE": 2.0}}, {"hop": 5, "from form": 4, "to form": 3, "moves": ["Mo goes 2.58 Å along about ⟨210⟩, from Al's site to Mo's site"], "saddle, eV": {"r²SCAN": 3.13, "PBEsol": 3.21, "RPBE": 2.96}, "r²SCAN Vineyard prefactor from form 1, THz": 120.0}, {"hop": 6, "from form": 2, "to form": 2, "moves": ["Mo goes 3.13 Å along about ⟨-211⟩, from Mo's site to Mo's site"], "saddle, eV": {"r²SCAN": 3.35, "PBEsol": 3.42, "RPBE": 3.12}, "r²SCAN Vineyard prefactor from form 1, THz": 75.0}, {"hop": 7, "from form": 4, "to form": 5, "moves": ["Al goes 2.79 Å along about ⟨012⟩, from Al's site to Mo's site"], "saddle, eV": {"r²SCAN": 3.35, "PBEsol": 3.33, "RPBE": 3.09}, "r²SCAN Vineyard prefactor from form 1, THz": 150.0}], "directions": {"in any direction": {"the hops in one period of r²SCAN's route, each in some orientation and sense": [7, 7, 5, 2, 1, 2, 5, 7, 7, 5, 4, 1, 4, 5], "limiting hop": {"r²SCAN": 7, "PBEsol": 7, "RPBE": 7}, "migration barrier, eV": {"r²SCAN": 3.35, "PBEsol": 3.33, "RPBE": 3.09, "spread": "0.26 eV, or 8% of their mean size"}, "form 1 isn't on this route, whose barrier from its own lowest form is, in eV": {"r²SCAN": 2.91, "PBEsol": 2.83, "RPBE": 2.66}, "activation energy, with its formation, eV": {"r²SCAN": 7.3, "PBEsol": 7.21, "RPBE": 6.64, "spread": "0.67 eV, or 9% of their mean size"}, "r²SCAN migration volume": 3.2, "rates": {"r²SCAN unstable mode, i THz": 4.0, "r²SCAN Vineyard prefactor from form 1, in the fixed cell, THz": 150.0, "prefactor with thermal expansion, as used, THz": 450.0, "log10 of the passages over one such saddle each way, per second, over the number of defects in the lowest form": {"100 °C": {"r²SCAN": -30.6, "PBEsol": -30.4, "RPBE": -27.0, "spread": 3.6}, "300 °C": {"r²SCAN": -14.8, "PBEsol": -14.7, "RPBE": -12.5, "spread": 2.3}, "400 °C": {"r²SCAN": -10.4, "PBEsol": -10.3, "RPBE": -8.5, "spread": 1.9}}}, "log10 of the defect's own diffusion coefficient at 300 °C, in cm²/s": {"r²SCAN": -30.0, "PBEsol": -30.1, "RPBE": -27.8}, "limiting saddle, in r²SCAN": {"moving atoms": [{"element": "Al", "off the straight line": 0.27, "neighbours": {"Mo": "1 at 2.52, 1 at 2.58, 1 at 2.70, 2 at 2.93", "Al": "1 at 2.60, 1 at 2.78, 1 at 3.16"}, "Bader charge": 0.94, "Bader volume": 12.0}], "structure": {"elements, in order": "Al33Mo94", "positions": [[-0.1628, 2.6595, 1.2453], [12.2986, -8.3006, 1.1949], [4.9349, -4.9271, -0.0034], [7.4268, -2.476, 2.4707], [4.9048, 0.0545, 0.0105], [7.4009, 2.4797, 2.479], [4.9682, 0.002, 4.9654], [17.3228, -7.4154, 7.412], [4.9385, 4.9593, -0.0046], [17.3089, -2.4564, 2.474], [9.8782, -4.9162, -0.0183], [12.3694, -2.5223, 2.4674], [9.9038, -4.9634, 4.9383], [12.3638, -2.4675, 7.4393], [9.8895, 0.0007, -0.0028], [12.3696, 2.4773, 2.4705], [9.8985, -0.0065, 4.9413], [12.3816, 2.4355, 7.4551], [9.8985, 4.9617, -0.0025], [12.3823, 7.3807, 2.4766], [9.8913, 4.9398, 4.9451], [22.2555, -2.4756, 7.4175], [14.8409, -4.9444, 4.9397], [17.3046, -2.466, 7.4208], [14.84, 0.0062, -0.0038], [17.292, 2.4846, 2.4934], [14.8399, 0.0003, 4.9493], [17.3097, 2.4759, 7.4258], [14.8451, 4.9392, 4.9451], [17.3101, 7.4154, 7.4137], [19.7731, -0.0198, 4.9767], [22.2606, 2.4768, 7.3759], [21.0294, -0.2027, 2.6834], [3.8088, -0.1076, 2.541], [19.8148, 2.4151, 3.7686], [12.3273, -6.1209, -0.0749], [0.1325, 0.1335, 0.0839], [16.0707, 4.9365, 2.4706], [8.6584, -4.9462, 2.4795], [4.9529, -2.4626, 1.2388], [14.85, 7.3988, 3.718], [7.4044, -1.2253, 0.0076], [7.4188, -3.6915, -0.0047], [6.2199, -0.0047, 2.4671], [8.6776, 0.0038, 2.4753], [4.9407, 2.509, 1.2443], [14.7788, -7.42, 3.6967], [7.4246, 3.7157, 0.0055], [7.4162, 1.243, 0.0082], [25.9769, 0.0041, 7.4292], [8.6578, -0.0103, 7.4229], [14.8459, -7.4182, 6.1677], [24.728, 2.4846, 8.6455], [17.3129, -6.1811, 4.9436], [7.427, 1.237, 4.9441], [16.0653, -4.9363, 2.4642], [8.648, 4.9495, 2.4713], [14.838, -2.4709, 1.2327], [14.835, -2.4693, 3.7063], [17.3222, -1.2314, -0.0112], [7.4306, 6.1943, -0.0006], [11.1517, -5.0238, 2.4701], [13.592, -5.0232, 2.4717], [9.9013, -2.4795, 1.2369], [9.9018, -2.484, 3.7022], [12.3699, -1.2205, 0.0007], [12.3569, -3.7022, -0.0188], [21.022, 4.9497, 7.4146], [13.5999, -4.933, 7.4194], [9.8976, -2.471, 6.185], [19.7742, 7.4407, 8.656], [12.37, -1.2472, 4.9394], [12.3635, -3.7207, 4.9488], [11.138, -0.0054, 2.4683], [13.5931, -0.0078, 2.4712], [9.8963, 2.479, 1.2343], [9.891, 2.4724, 3.6952], [12.365, 3.7213, -0.0129], [12.3654, 1.2502, -0.0067], [11.1242, -0.017, 7.4262], [13.6042, -0.0261, 7.4056], [9.9087, 2.4624, 6.1738], [19.8058, -7.3931, 8.6232], [12.3624, 3.7007, 4.9582], [12.3659, 1.2315, 4.9464], [11.1218, 4.9515, 2.4692], [13.604, 4.9502, 2.466], [9.8792, 7.4603, 1.2235], [19.7692, -2.4794, 3.7204], [2.4567, -1.1074, 0.0573], [12.3535, 6.2345, 0.0066], [21.0201, -4.9443, 7.4016], [13.6027, 4.941, 7.4016], [19.7782, -2.4691, 6.1931], [19.7872, -2.4719, 8.6518], [22.2813, -1.2502, 4.959], [12.3708, 6.1677, 4.9381], [16.0728, -4.9446, 7.4148], [18.5422, -4.936, 7.4126], [14.83, -2.4732, 6.1851], [14.84, -2.4506, 8.6594], [17.3065, -1.2364, 4.9536], [17.3072, -3.704, 4.9436], [16.0678, 0.0104, 2.4659], [18.5264, 0.0501, 2.4799], [14.8404, 2.4784, 1.2267], [14.8414, 2.4687, 3.7098], [7.4081, -6.1659, -0.0145], [17.336, 1.2304, -0.0163], [16.0722, 0.0061, 7.4409], [18.5419, 0.0084, 7.4198], [14.8257, 2.4751, 6.1842], [14.8566, 2.5086, 8.6583], [17.3151, 3.7078, 4.9455], [17.3086, 1.237, 4.9572], [16.076, 4.9472, 7.4212], [18.5492, 4.945, 7.4136], [14.8431, 7.4176, 6.1834], [24.7275, -2.4736, 8.6503], [7.4247, -1.2429, 4.9403], [17.3243, 6.1782, 4.9454], [21.0237, 0.0085, 7.4183], [23.4898, 0.0051, 7.4133], [19.7766, 2.4647, 6.1898], [19.7935, 2.4819, 8.6659], [12.3822, -6.1987, 4.8775], [22.2608, 1.2536, 4.8654]]}}}}, "for reference, copper's vacancy, calculated alike": {"migration barrier, eV": {"r²SCAN": 0.81, "PBEsol": 0.82, "RPBE": 0.69}, "activation energy, with its formation, eV": {"r²SCAN": 1.96, "PBEsol": 2.07, "RPBE": 1.68}}, "run_times": ["r²SCAN relaxation of the crystal, and its stresses in each functional, in our DFT code (8 atoms): 27 s on 16 vCPUs (AMD EPYC).", "r²SCAN relaxation in our DFT code, 3 runs (127 to 128 atoms): 14 to 116 s each on 16 vCPUs (AMD EPYC).", "r²SCAN single point, with a search for lower electronic states, in our DFT code (128 atoms): 438 s on 16 vCPUs (AMD EPYC).", "PBEsol single point, with a search for lower electronic states, in our DFT code, 13 runs (127 to 128 atoms): 15 to 25 s each on one H200.", "RPBE single point, with a search for lower electronic states, in our DFT code, 12 runs (127 to 128 atoms): 15 to 26 s each on one H200.", "r²SCAN vibrations in our DFT code, 5 runs (127 to 128 atoms): 17 to 1,393 s each on one H200.", "search for forms and paths on a learned potential (127 atoms): 5,113 s on 16 vCPUs (AMD EPYC).", "r²SCAN single points on proposed structures in our DFT code, 6 runs (127 atoms): 314 to 476 s each on 16 vCPUs (AMD EPYC).", "r²SCAN climbing-image elastic band in our DFT code, 7 runs (127 atoms): 28 to 42 s each on one H200.", "r²SCAN relaxation in our DFT code, 3 runs (127 atoms): 9 to 13 s each on one H200.", "r²SCAN single point, with a search for lower electronic states, in our DFT code, 12 runs (127 atoms): 24 to 36 s each on one H200.", "RPBE single point, with a search for lower electronic states, in our DFT code (127 atoms): 20 s on one H100."]}